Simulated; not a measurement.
{"material": "Cmcm NaAlF₄(010) on Fm-3m K₂S(110)", "family": "junctions of semiconductors and insulators", "design": {"substrate": "K2S", "film": "NaAlF4", "fit": 1}, "method": "One abrupt interface between two stoichiometric slabs in vacuum, at 0 K, with the film strained to the substrate. Indices are on the axes of each space group's standard setting. Each crystal was relaxed beforehand in r²SCAN+rVV10 in VASP. The learned potential PET-MAD ranked its faces and endings, and with D3 chose the arrangement, and but for magnetic metals and some other magnets set the film's thinning and inner displacements and each slab's far face, which DFT holds as they are. r²SCAN+rVV10 in our DFT code (PAW, 480 eV, dipole correction) relaxed up to 6 Å on each side of the interface, and the same atoms of each slab alone, for up to three pairs of endings. The values are those of the pair with the highest work of separation less the cost of its two cuts, which is the potential's less what the bare slabs gain in DFT. Band edges are those of the unstrained bulk crystals in HSE06, plus any spin–orbit shift from r²SCAN in VASP, lined up by the atoms' potentials in each slab's middle, and followed to the interface along any field there.", "check_against_measurements": {"summary": "The valence offsets were compared with published measurements on 103 pairs, whatever face was measured, and the conduction offsets on 40, many of them derived from measured gaps. They were 0.91 and 0.93 eV off (root mean square). Half of the valence offsets were within 0.38 eV, but 19 missed by over 1 eV, and the worst by 3.9 eV. Sorted afterwards, those with a face that is said to be made neutral by a partly filled plane, or with a warning of a field, did no better than predicting no change, and those with a gap of over 6 eV were about 1.2 eV off. The work and the dipole are unchecked. About a fifth of the library was added after this comparison: most of its magnets, ordered alloys and semimetals, every crystal of over 24 atoms, and those with Pr, Nd or a noble gas.", "properties": {"valence offset": {"bar": "missed, with a mean error in a change of 0.92 eV, against a bar of 0.35 and 1.76 for predicting no change", "least_change_taken_as_resolved": "0.95 eV"}, "conduction offset": {"bar": "missed, with a mean error in a change of 0.70 eV, against a bar of 0.35 and 1.42 for predicting no change", "least_change_taken_as_resolved": "0.95 eV"}}}, "known_limit": "Our DFT code often warns that a k-mesh, which is shifted off Γ, lacks the crystal's symmetry. For 107 bulk crystals with that warning, the HSE06 gaps were within 0.1 eV of VASP's. Its effect on the slabs is untested.", "warnings": ["Nothing tests how far the two crystals would react in time, or whether this interface could be grown. Other faces, endings or oxygen contents can give very different values."], "substrate": {"formula": "K2S", "space_group": "Fm-3m", "lattice_lengths_A": [7.365, 7.365, 7.365], "face": "(110)", "cells_in_the_ending": 1, "outer_planes_before_relaxing": "K₂S, K₂S at 2.6 Å", "on_the_relaxed_bare_face": "each element's outermost atom lies at a depth of 0.0 Å for K and 0.2 Å for S", "hse06_gap_eV": 3.36, "r2scan_rvv10_gap_without_spin_orbit_coupling_eV": 2.68, "spin_orbit_coupling_included": false, "bare_ionisation_energy_eV": 4.57, "bare_electron_affinity_eV": 1.22}, "film": {"formula": "NaAlF4", "space_group": "Cmcm", "lattice_lengths_A": [3.606, 14.765, 5.215], "face": "(010)", "cells_in_the_ending": 1, "outer_planes_before_relaxing": "Na, F₂ at 0.4 Å, AlF at 1.6 Å, F₂ at 2.9 Å", "on_the_relaxed_bare_face": "each element's outermost atom lies at a depth of 0.0 Å for F, 0.0 Å for Na and 1.2 Å for Al", "note": "The lattice lengths are the unstrained crystal's, and the bare levels the strained film's.", "hse06_gap_eV": 9.29, "r2scan_rvv10_gap_without_spin_orbit_coupling_eV": 7.71, "spin_orbit_coupling_included": false, "bare_ionisation_energy_eV": 9.76, "bare_electron_affinity_eV": 0.46}, "fit": "2 cells of NaAlF₄(010) on 1 of K₂S(110), with [001] along [1-10], in 38.4 Å² and 93 atoms; the film is strained by +2.1% and −0.1% in the plane and −0.6% along its normal", "values": {"valence_offset_eV": -5.5, "conduction_offset_eV": 0.43, "work_of_separation_J_per_m2": 0.54, "shortest_distance_across_A": 2.61, "interface_dipole_eV": -0.32, "alignment": "straddling (type I), with the lower conduction edge in K₂S and the higher valence edge in K₂S"}, "standard_errors": {}, "definitions": {"valence_offset_eV": "The film's valence edge less the substrate's.", "conduction_offset_eV": "The film's conduction edge less the substrate's.", "work_of_separation_J_per_m2": "The energy to part the interface into two relaxed slabs, with the film still strained.", "shortest_distance_across_A": "The shortest distance between an atom of the substrate and one of the film.", "interface_dipole_eV": "How far joining raises the film's levels against the substrate's, from where a common vacuum level puts them."}, "search": ["the learned potential PET-MAD, with D3's dispersion, relaxed 32 placings, and has a work of separation of 0.66 J/m² for this one", "K₂S ends, before relaxing and in one cell of its face, in K₂S, K₂S at 2.6 Å", "NaAlF₄ ends, before relaxing and in one cell of its face, in Na, F₂ at 0.4 Å, AlF at 1.6 Å, F₂ at 2.9 Å"], "other_endings": [], "bonding": "shortest distance across 2.61 Å (Na–S, the film's atom first); contacts within 1.17 times their covalent radii and 0.7 Å of both atoms' shortest: Na–S 2.6 per nm² at 2.61 Å, F–K 10.4 per nm² at 2.88–2.89 Å", "structure": {"cell_A": [[5.208, 0.0, 0.0], [0.0, 7.365, 0.0], [0.0, 0.0, 51.2]], "symbols": "K K S K K S K K S K K S K K S K K S K K S Na F F Al F F F F Al F F Na Na F F Al F F F F Al F F Na Na F F Al F F F F Al F F Na Na F F Al F F F F Al F F Na Na F F Al F F F F Al F F Na Na F F Al F F F F Al F F Na", "substrate_atoms": 21, "positions_from_the_learned_potential_A": [[2.6, 1.71, 6.64], [2.6, 5.66, 6.64], [5.2, 7.36, 6.81], [5.2, 5.51, 9.27], [5.2, 1.86, 9.27], [2.6, 3.68, 9.16], [2.6, 1.84, 11.82], [2.6, 5.52, 11.82], [0.0, 0.0, 11.82], [0.0, 5.52, 14.42], [0.0, 1.84, 14.42], [2.6, 3.68, 14.42], [2.6, 1.84, 17.03], [2.6, 5.52, 17.03], [0.0, 0.0, 17.03], [5.2, 5.49, 19.59], [5.2, 1.9, 19.58], [2.59, 3.69, 19.65], [2.59, 1.8, 22.35], [2.59, 5.61, 22.35], [5.17, 0.02, 21.94], [2.67, 0.04, 44.54], [4.0, 5.56, 44.56], [1.34, 5.57, 44.56], [0.07, 1.88, 43.36], [0.06, 0.04, 43.27], [1.37, 5.57, 42.06], [3.98, 5.57, 42.05], [2.67, 0.04, 40.85], [2.67, 5.57, 40.79], [3.92, 5.57, 39.53], [1.42, 5.57, 39.53], [0.07, 0.04, 39.2], [2.67, 5.57, 37.56], [4.03, 0.04, 37.23], [1.31, 0.04, 37.24], [0.07, 0.04, 35.98], [0.06, 5.57, 35.92], [1.37, 0.04, 34.72], [3.98, 0.04, 34.71], [2.67, 5.57, 33.51], [2.67, 0.04, 33.45], [3.92, 0.04, 32.19], [1.42, 0.04, 32.2], [0.07, 5.57, 31.87], [2.67, 0.04, 30.23], [4.03, 5.57, 29.9], [1.31, 5.57, 29.9], [0.07, 1.87, 28.66], [5.21, 0.04, 28.6], [1.38, 5.69, 27.39], [4.0, 5.53, 27.35], [2.82, 0.05, 26.07], [2.66, 5.57, 26.1], [3.88, 2.07, 24.85], [1.38, 1.88, 24.89], [5.17, 0.04, 24.59], [2.67, 3.72, 44.54], [4.0, 1.88, 44.56], [1.34, 1.88, 44.56], [0.07, 5.57, 43.36], [0.06, 3.73, 43.27], [1.37, 1.88, 42.06], [3.98, 1.88, 42.05], [2.67, 3.73, 40.85], [2.67, 1.88, 40.79], [3.92, 1.88, 39.53], [1.42, 1.89, 39.53], [0.07, 3.73, 39.2], [2.67, 1.89, 37.56], [4.03, 3.73, 37.23], [1.31, 3.73, 37.24], [0.07, 3.73, 35.98], [0.06, 1.89, 35.92], [1.37, 3.73, 34.72], [3.98, 3.73, 34.71], [2.67, 1.88, 33.51], [2.67, 3.73, 33.45], [3.92, 3.72, 32.19], [1.42, 3.73, 32.2], [0.07, 1.88, 31.87], [2.67, 3.73, 30.23], [4.03, 1.89, 29.9], [1.31, 1.89, 29.9], [0.07, 5.58, 28.66], [0.13, 3.73, 28.52], [1.39, 1.77, 27.39], [4.0, 1.93, 27.35], [2.51, 3.73, 26.29], [2.66, 1.88, 26.1], [3.88, 5.39, 24.85], [1.38, 5.57, 24.9], [0.11, 3.73, 25.39]], "relaxed_positions_A": [[2.6, 1.71, 6.64], [2.6, 5.66, 6.64], [5.2, 7.36, 6.81], [5.2, 5.51, 9.27], [5.2, 1.86, 9.27], [2.6, 3.68, 9.16], [2.6, 1.84, 11.82], [2.6, 5.52, 11.82], [0.0, 0.0, 11.82], [0.0, 5.52, 14.42], [0.0, 1.84, 14.42], [2.6, 3.68, 14.42], [2.6, 1.84, 17.03], [2.6, 5.52, 17.03], [0.0, 0.0, 17.03], [5.21, 5.5, 19.57], [5.21, 1.89, 19.56], [2.6, 3.69, 19.72], [2.61, 1.78, 22.3], [2.61, 5.63, 22.3], [5.2, 0.02, 21.97], [2.66, 0.04, 44.57], [3.99, 5.56, 44.59], [1.33, 5.56, 44.6], [0.06, 1.88, 43.39], [0.06, 0.04, 43.3], [1.36, 5.56, 42.09], [3.97, 5.56, 42.09], [2.66, 0.04, 40.88], [2.66, 5.56, 40.82], [3.91, 5.56, 39.56], [1.41, 5.56, 39.57], [0.06, 0.04, 39.24], [2.66, 5.56, 37.6], [4.02, 0.04, 37.27], [1.31, 0.04, 37.27], [0.06, 0.04, 36.01], [0.06, 5.56, 35.95], [1.36, 0.04, 34.75], [3.97, 0.04, 34.75], [2.66, 5.56, 33.54], [2.66, 0.04, 33.48], [3.91, 0.04, 32.23], [1.41, 0.04, 32.23], [0.06, 5.56, 31.9], [2.66, 0.04, 30.26], [4.02, 5.56, 29.93], [1.31, 5.56, 29.93], [0.06, 1.87, 28.68], [5.21, 0.04, 28.65], [1.37, 5.66, 27.42], [3.98, 5.53, 27.4], [2.78, 0.04, 26.13], [2.66, 5.56, 26.12], [3.89, 2.02, 24.88], [1.39, 1.87, 24.91], [5.19, 0.03, 24.58], [2.66, 3.72, 44.57], [3.99, 1.88, 44.59], [1.33, 1.88, 44.6], [0.06, 5.56, 43.39], [0.06, 3.72, 43.3], [1.36, 1.88, 42.09], [3.97, 1.88, 42.09], [2.66, 3.72, 40.88], [2.66, 1.88, 40.82], [3.91, 1.88, 39.56], [1.41, 1.88, 39.57], [0.06, 3.72, 39.24], [2.66, 1.88, 37.6], [4.02, 3.72, 37.27], [1.31, 3.72, 37.27], [0.06, 3.72, 36.01], [0.06, 1.88, 35.95], [1.36, 3.72, 34.75], [3.97, 3.72, 34.75], [2.66, 1.88, 33.54], [2.66, 3.72, 33.48], [3.91, 3.72, 32.23], [1.41, 3.72, 32.23], [0.06, 1.88, 31.9], [2.66, 3.72, 30.26], [4.02, 1.88, 29.93], [1.31, 1.88, 29.93], [0.06, 5.57, 28.68], [0.11, 3.72, 28.59], [1.37, 1.78, 27.42], [3.98, 1.92, 27.39], [2.53, 3.72, 26.29], [2.66, 1.88, 26.12], [3.89, 5.42, 24.89], [1.39, 5.56, 24.91], [0.11, 3.72, 25.06]], "largest_force_eV_per_A": 0.075}, "run_times": ["structure search with the learned potential PET-MAD and D3 (93 atoms): 253 s on 16 vCPUs (AMD EPYC).", "r²SCAN+rVV10 potentials and edges of a bulk crystal in our DFT code, 2 runs (3 to 12 atoms): 8 to 11 s each on 16 vCPUs (AMD EPYC, Intel Xeon).", "HSE06 band edges of a bulk crystal in our DFT code, 2 runs (3 to 12 atoms): 6 to 8 s each on 16 vCPUs (AMD EPYC).", "r²SCAN+rVV10 relaxation of a slab in our DFT code, 3 runs (21 to 93 atoms): 15 to 232 s each on 16 vCPUs (AMD EPYC, Intel Xeon).", "r²SCAN+rVV10 single point of a slab in our DFT code, 3 runs (21 to 93 atoms): 8 to 69 s each on 16 vCPUs (AMD EPYC, Intel Xeon)."]}